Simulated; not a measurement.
{"property": "nucleation of a metal on a surface: a small cluster, flat against heaped", "metal": "Sb", "atoms": 6, "substrate": "bare RuAl(110)", "series": ["Sb clusters on bare RuAl(110), by the number of atoms", "Clusters of 6 atoms on bare RuAl(110), by the metal", "Clusters of 6 Sb atoms, by the substrate"], "slab": "The slab was cut from the bulk crystal, with 4 atomic layers. The lowest 2 are held at the bulk's places. Its cell has 64 atoms. In r²SCAN+rVV10 this slab is slightly lower with weak magnetic moments, which may be an artefact of the functional.", "method": "Plane-wave PAW DFT, with a dipole correction, a 3×3 k-mesh and 0.15 eV of Gaussian smearing, from which the energies are extrapolated to none. PBEsol (cutoff 420 eV) chose the structures. r²SCAN+rVV10 (450 eV) and RPBE (420 eV) relaxed those again wherever they give a value, with no wider search. All are on r²SCAN+rVV10's lattice. In the DFT code each final energy had a search for lower electronic states with collinear spins, which doesn't try every magnetic order. There is no spin–orbit, zero-point or thermal term, and no vibrations were calculated. The free atom is in each method's lowest state, which needn't be the real atom's.", "search": "The learned potentials PET-MAD-S v1.6.0 and PET-OMat-S v1.0.0 (with D3) and a third one relaxed 490 random, grown and altered starts, and any that split or came within 4.3 Å of its periodic image was dropped. PBEsol at 420 eV on a 2×2 k-mesh shifted off Γ began to relax 18 of their low structures, and went on with 6, of which 3 had the full settings. A potential also chose some of the relaxations' steps, but every structure here ends on DFT's own forces (at most 0.06 eV/Å, or 0.08 in the other relaxed methods).", "definitions": "A cluster is heaped if an atom sits on top of others, or stands over 1.2 Å above one and clearly further from the slab, so an upright one counts. Any other is called flat, and can be tilted, puckered or even three-dimensional. Either may be a saddle. One under which a bond of the slab has parted counts apart, as reacted. Reactions, alloying and defects weren't searched for. But for their difference, the energies are of the lower of flat and heaped, and a positive binding is a gain.", "known_errors": "This method missed our own marks against measurements. In r²SCAN+rVV10, dimers' binding on metals had a median error of 47% (0.09 eV; always guessing the measured median gives 34%), too strong in 6 of 14, with the right sign in 10 of 11 changes over 0.1 eV. Lone atoms' binding, nearly all on metals, had a median error of 26% (0.53 eV; always guessing the measured median gives 15%), too strong in 21 of 26, with the right sign in 48 of 62 changes over 0.1 eV. Whether the flat cluster of six is the lower gave the observed wetting in 50 of 59 pairs, and wrongly said 'wets' in 9 and 'does not wet' in 0, while guessing that metals alone are wetted gets 50. No nitride, silica or passivated face was among these. A search of twice the effort from another seed, on 25 random pairs of this sort, ended over 0.1 eV lower for 8 of 129 structures and as much higher for 1 (by at most 1.2 eV, or 11% of that one's binding against free atoms). It found 6 forms that the first hadn't, and missed 3. With a denser mesh (and a metal one layer thicker) or a wider sheet, the binding per atom of 12 clusters of four against free atoms moved by at most 0.09 eV (2%). Heaped less flat moved by at most 0.11 eV (10% of its mean size), but for one case whose new search missed the lowest heap, by 2.0 eV.", "doubts": ["Some of these results are doubtful; see the notes after them."], "energies_eV": {"heaped less flat, for the whole cluster (positive if flat is lower)": {"PBEsol": 2.64, "r²SCAN+rVV10": 2.73, "RPBE": 2.26}, "binding per atom, against lone adatoms": {"PBEsol": 0.06, "r²SCAN+rVV10": 0.05, "RPBE": 0.02}, "binding of the last atom, against a lone adatom": {"PBEsol": 0.1, "r²SCAN+rVV10": -0.01, "RPBE": 0.01}, "binding per atom, against free atoms": {"PBEsol": 4.66, "r²SCAN+rVV10": 4.39, "RPBE": 3.62}, "binding against two clusters, of 4 and 2 atoms": {"PBEsol": 0.09, "r²SCAN+rVV10": 0.18, "RPBE": 0.02}, "binding against two clusters, of 3 and 3 atoms": {"PBEsol": 0.25, "r²SCAN+rVV10": 0.28, "RPBE": 0.14}}, "agreement_on_the_sign": {"heaped less flat, for the whole cluster (positive if flat is lower)": "all 3 methods agree", "binding per atom, against lone adatoms": "too close to tell, as a value is within 0.04 eV of zero"}, "structures_in_PBEsol": {"surface_cell_ang": [[11.91, 0.0], [-5.95, 8.42]], "flat": {"shape": "planar", "raised_atoms": 0, "distances_between_neighbours_ang": [3.15, 3.25, 3.25, 3.25, 3.25, 3.28, 3.28], "each_atom's_nearest_in_the_slab_ang": ["Ru 2.58, Ru 2.69, Al 2.80", "Ru 2.58, Ru 2.69, Al 2.80", "Ru 2.58, Ru 2.69, Al 2.80", "Ru 2.58, Ru 2.69, Al 2.80", "Ru 2.68, Ru 2.68, Al 2.84", "Ru 2.68, Ru 2.68, Al 2.84"], "heights_over_the_clean_slab's_highest_atom_but_H_ang": [2.14, 2.14, 2.14, 2.14, 2.28, 2.28], "largest_move_of_a_slab_atom_but_H_ang": 0.17, "bader_charge_e": 0.07, "atoms'_Hirshfeld_moments_muB": [0.0, 0.0, 0.0, 0.0, 0.0, 0.0], "moment_of_the_cell_muB": 0.0, "work_function_eV": 4.63, "binding_within_the_cluster_lifted_off_and_frozen_eV": 9.45, "binding_of_that_frozen_cluster_to_the_slab_eV": 18.52, "distance_to_its_periodic_image_ang": 5.2, "atoms_from_its_middle_ang": ["Sb -3.25 1.64 -0.05", "Sb -3.25 -1.64 -0.05", "Sb 3.25 1.64 -0.05", "Sb 3.25 -1.64 -0.05", "Sb 0.00 1.57 0.09", "Sb 0.00 -1.58 0.09"], "nearest_slab_atoms_ang": ["Ru -4.59 2.15 -2.19", "Ru 4.59 2.15 -2.19", "Ru 4.59 -2.15 -2.19", "Ru -4.59 -2.15 -2.19", "Ru -1.52 -2.11 -2.05", "Ru 1.52 -2.11 -2.05", "Ru 1.52 2.11 -2.05", "Ru -1.52 2.11 -2.05", "Al -3.00 0.00 -2.31", "Al 3.00 0.00 -2.31", "Al 0.00 0.00 -2.27", "Al -2.98 4.21 -2.20", "Al 2.98 4.21 -2.20"]}, "heaped": {"shape": "three-dimensional", "raised_atoms": 1, "distances_between_neighbours_ang": [2.89, 2.89, 3.0, 3.14, 3.2, 3.2, 3.25, 3.25, 3.65, 3.66], "each_atom's_nearest_in_the_slab_ang": ["Ru 2.60, Ru 2.70, Al 2.78", "Al 2.64, Ru 2.90, Ru 2.90", "Ru 2.63, Ru 2.66, Al 2.95", "Ru 2.63, Ru 2.66, Al 2.94", "Ru 2.61, Ru 2.70, Al 2.78", "Al 3.92"], "heights_over_the_clean_slab's_highest_atom_but_H_ang": [2.17, 2.23, 2.28, 2.28, 2.17, 3.89], "largest_move_of_a_slab_atom_but_H_ang": 0.26, "bader_charge_e": 0.07, "atoms'_Hirshfeld_moments_muB": [0.0, 0.0, 0.0, 0.0, 0.0, 0.0], "moment_of_the_cell_muB": 0.0, "work_function_eV": 4.55, "binding_within_the_cluster_lifted_off_and_frozen_eV": 11.93, "binding_of_that_frozen_cluster_to_the_slab_eV": 13.4, "distance_to_its_periodic_image_ang": 5.3, "atoms_from_its_middle_ang": ["Sb -2.40 -1.57 -0.33", "Sb 2.90 0.00 -0.28", "Sb 0.75 -2.37 -0.22", "Sb 0.75 2.37 -0.23", "Sb -2.40 1.57 -0.33", "Sb 0.41 0.00 1.39"], "nearest_slab_atoms_ang": ["Ru -3.77 -2.14 -2.48", "Ru -3.77 2.14 -2.48", "Ru -0.74 -2.14 -2.38", "Ru -0.74 2.13 -2.38", "Al 3.92 0.00 -2.71", "Ru 2.34 1.98 -2.32", "Ru 2.34 -1.98 -2.32", "Al -2.21 0.00 -2.62", "Al 0.82 4.16 -2.56", "Al 0.82 -4.16 -2.56", "Al 0.70 0.00 -2.52"]}}, "lone_adatom": {"binding_against_the_free_atom_eV": {"PBEsol": 4.6, "r²SCAN+rVV10": 4.35, "RPBE": 3.59}, "in_PBEsol": {"each_atom's_nearest_in_the_slab_ang": ["Ru 2.55, Ru 2.55"], "heights_over_the_clean_slab's_highest_atom_but_H_ang": [2.05], "largest_move_of_a_slab_atom_but_H_ang": 0.11, "bader_charge_e": 0.04, "atoms'_Hirshfeld_moments_muB": [0.0], "moment_of_the_cell_muB": 0.0, "work_function_eV": 4.64}}, "free_atom's_unpaired_electrons": {"PBEsol": 3.0, "r²SCAN+rVV10": 3.0, "RPBE": 3.0}, "clean_slab_in_PBEsol": {"work_function_eV": 4.78}, "other_runs": "Those of the lone adatom, the clean slab and the other references are in this pair's record of two atoms, and each smaller cluster's in its own.", "notes_on_the_results": {"doubts": ["The program questioned the state or energy of the heaped cluster of 5 in r²SCAN+rVV10 (unconfirmed_state) and the clean slab in r²SCAN+rVV10 (lower_energy_magnetic_state).", "The clean slab is magnetic in r²SCAN+rVV10, which may be an artefact, and the energies there include whatever of that magnetism the metal quenches."]}, "run_times": ["relaxations with a learned potential, and not DFT, 5 runs (70 atoms): 1 to 22 s each on one shared H100.", "search for a cluster's structures on the learned potential PET-MAD-S v1.6.0 (70 atoms): 260 s on 8 vCPUs (Intel Xeon).", "search for a cluster's structures on the learned potential PET-OMat-S v1.0.0 (70 atoms): 223 s on 8 vCPUs (Intel Xeon).", "PBEsol points of a first look at a cluster, in the DFT code, 9 runs (70 atoms): 9 to 15 s each on one H100.", "PBEsol points of a first look at a cluster (first steps chosen on PET-OMat-S v1.0.0, corrected to them), in the DFT code, 5 runs (70 atoms): 15 to 20 s each on one H100.", "PBEsol points of a first look at a cluster (first steps chosen on PET-MAD-S v1.6.0, corrected to them), in the DFT code, 4 runs (70 atoms): 17 to 24 s each on one H100.", "PBEsol points that relax a cluster, in the DFT code (70 atoms): 25 s on one H100.", "PBEsol points that relax a cluster, with the search for lower states (first steps chosen on PET-MAD-S v1.6.0, corrected to them), in the DFT code (70 atoms): 29 s on one H100.", "PBEsol points that relax a cluster, with the search for lower states (first steps chosen on PET-OMat-S v1.0.0, corrected to them), in the DFT code (70 atoms): 24 s on one H100.", "PBEsol points that relax a cluster, with the search for lower states, in the DFT code (70 atoms): 45 s on one H100.", "r²SCAN+rVV10 points that relax a cluster, with the search for lower states (first steps chosen on PET-MAD-S v1.6.0, corrected to them), in the DFT code (70 atoms): 48 s on one H100.", "RPBE points that relax a cluster, with the search for lower states (first steps chosen on PET-MAD-S v1.6.0, corrected to them), in the DFT code (70 atoms): 26 s on one H100.", "PBEsol single points of a cluster lifted off its slab, with the search for lower states, in the DFT code, 2 runs (6 atoms): 10 to 14 s each on one H100.", "r²SCAN+rVV10 points that relax a cluster, with the search for lower states (first steps chosen on PET-OMat-S v1.0.0, corrected to them), in the DFT code (70 atoms): 46 s on one H100.", "RPBE points that relax a cluster, with the search for lower states (first steps chosen on PET-OMat-S v1.0.0, corrected to them), in the DFT code (70 atoms): 29 s on one H100."]}